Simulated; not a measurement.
{"formula": "FrReO4", "space_group": "I4_1/a", "property": "Bader charges", "method": {"name": "r²SCAN, with Bader's analysis of the density", "program": "our DFT code", "known_error": "In our tests on over 100 crystals, our DFT code's and VASP's mean charges of an element differed by 0.01 e in the median, and by about 0.3 e at most, in perchlorates, where our DFT code's match a calculation with all the electrons."}, "notes": ["A Bader charge is not an oxidation state: in a salt it's usually smaller, and in an alloy it also counts how the atoms share the space.", "Our own script averages the atoms' charges, and gives any maximum of the density on a bond between two like atoms of a non-metal or metalloid to those atoms.", "The values leave out spin–orbit coupling.", "The remaining notes are on the crystal's structure and ground state.", "Nearly all the compounds of Fr from which the hull is built are copies of like elements' compounds, so a missing competing phase is likelier than usual.", "The gap in r²SCAN is typically 20 to 30% too narrow, by our tests."], "values": {"mean_charges_e": {"Fr": 0.95, "Re": 2.92, "O": -0.97}, "mean_basin_volumes_Å3": {"Fr": 41.1, "Re": 12.0, "O": 19.9}}, "structure": {"origin_choice": 2, "cell": {"a": 6.2, "c": 14.128}, "sites": [["Fr", "4a", 0, 0.25, 0.125], ["Re", "4b", 0, 0.25, 0.625], ["O", "16f", 0.0955, 0.0424, 0.6953]], "relaxed_in": "r²SCAN", "starting_structure": "a guess, made by putting other elements into another crystal's structure, with its cell estimated from like compounds, by learned potentials and a fit to DFT's volumes"}, "ground_state": {"method": "r²SCAN", "program": "our DFT code", "energy_above_hull_meV_per_atom": 0, "magnetic_order": "none"}, "notes_on_the_results": {"notes": ["The basins leave out 2% of the cell, where the density is under 0.001 electrons per bohr³."]}, "run_times": {"this_property": ["Our DFT code, r²SCAN single point with Bader charges (12 atoms, 144 k-points): 25 s on 4 vCPUs (Intel Xeon)."]}}